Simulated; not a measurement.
{"material": "MgAg2Zn", "structure_type": "space group Fm-3m", "space_group": "Fm-3m (225)", "method": "Plane-wave PAW DFT, on a perfect, fully ordered crystal. r²SCAN, PBEsol and RPBE each relaxed it at 0 K within its space group, and searched its primitive cell for a lower electronic or magnetic state. Each keeps its own lattice. The main method is r²SCAN, whose lattice and moments any further method takes, with no such search. Spin–orbit coupling is left out unless it's named. The values are thermal means at 295 K over the interpolated bands' Fermi surface, of both spins. ρλ is the resistivity times the mean free path if every state has the same path, and at equal specularity and reflection a lower one usually means that walls and grain boundaries cost less. Its mean is that of the mean conductivity. The ballistic conductance is per area of the named plane. Sheets are counted in the double-zone scheme where the space group sticks bands together. A separate HSE06 run did search for a lower state, and the doubts give its result. These values have no lab check of their own.", "conventional_cell_by_method": {"r²SCAN": {"a_A": 6.4217}, "PBEsol": {"a_A": 6.3779}, "RPBE": {"a_A": 6.5889}}, "primitive_cell_in_r²SCAN": {"vectors_A": [[0.0, 3.2109, 3.2109], [3.2109, 0.0, 3.2109], [3.2109, 3.2109, 0.0]], "fractional_sites": [["Mg", 0.0, 0.0, 0.0], ["Ag", 0.25, 0.25, 0.25], ["Ag", 0.75, 0.75, 0.75], ["Zn", 0.5, 0.5, 0.5]]}, "by_method": {"r²SCAN": {"rho_lambda_1e-16_ohm_m2": 8.82, "ballistic_conductance_1e15_S_m2": {"(001)": 0.851, "(110)": 0.834, "(111)": 0.872, "mean over all planes": 0.851}, "area_of_both_spins_per_A2": 34.7, "mean_speed_1e5_m_s": 14.4, "states_per_eV_and_atom": 0.251}, "PBEsol": {"rho_lambda_1e-16_ohm_m2": 8.67, "ballistic_conductance_1e15_S_m2": {"(001)": 0.865, "(110)": 0.848, "(111)": 0.886, "mean over all planes": 0.865}, "area_of_both_spins_per_A2": 35.3, "mean_speed_1e5_m_s": 13.8, "states_per_eV_and_atom": 0.261}, "RPBE": {"rho_lambda_1e-16_ohm_m2": 9.14, "ballistic_conductance_1e15_S_m2": {"(001)": 0.824, "(110)": 0.804, "(111)": 0.841, "mean over all planes": 0.821}, "area_of_both_spins_per_A2": 33.4, "mean_speed_1e5_m_s": 13.5, "states_per_eV_and_atom": 0.279}, "r²SCAN with spin–orbit coupling": {"rho_lambda_1e-16_ohm_m2": 8.85, "ballistic_conductance_1e15_S_m2": {"(001)": 0.845, "(110)": 0.831, "(111)": 0.869, "mean over all planes": 0.847}, "area_of_both_spins_per_A2": 34.5, "mean_speed_1e5_m_s": 14.3, "states_per_eV_and_atom": 0.252}, "LAK": {"rho_lambda_1e-16_ohm_m2": 8.78, "ballistic_conductance_1e15_S_m2": {"(001)": 0.852, "(110)": 0.836, "(111)": 0.877, "mean over all planes": 0.854}, "area_of_both_spins_per_A2": 34.8, "mean_speed_1e5_m_s": 14.5, "states_per_eV_and_atom": 0.25}, "TASK": {"rho_lambda_1e-16_ohm_m2": 8.92, "ballistic_conductance_1e15_S_m2": {"(001)": 0.841, "(110)": 0.825, "(111)": 0.861, "mean over all planes": 0.841}, "area_of_both_spins_per_A2": 34.3, "mean_speed_1e5_m_s": 15.2, "states_per_eV_and_atom": 0.235}, "HSE06": {"rho_lambda_1e-16_ohm_m2": 8.77, "ballistic_conductance_1e15_S_m2": {"(001)": 0.853, "(110)": 0.838, "(111)": 0.879, "mean over all planes": 0.855}, "area_of_both_spins_per_A2": 34.9, "mean_speed_1e5_m_s": 15.8, "states_per_eV_and_atom": 0.231}}, "mean_rho_lambda": {"range_across_methods_as_percent_of_their_mean": 5.3, "over_copper's_in_the_same_functional": {"r²SCAN": 1.34, "PBEsol": 1.33, "RPBE": 1.32, "r²SCAN with spin–orbit coupling": 1.34, "LAK": 1.33, "TASK": 1.36, "HSE06": 1.33}}, "sheets_in_r²SCAN_at_0_K_with_at_least_1_percent_of_the_area": [{"copies": 1, "form": "open", "percent_of_the_area": 44.0, "mean_speed_1e5_m_s": 14.9}, {"copies": 1, "form": "open", "percent_of_the_area": 42.0, "mean_speed_1e5_m_s": 13.3}, {"copies": 1, "form": "closed, around holes", "percent_of_the_area": 14.0, "mean_speed_1e5_m_s": 15.8}], "percent_of_the_projected_states_within_0.1_eV_of_the_Fermi_level_in_r²SCAN": {"Mg s": 8, "Mg p": 10, "Ag s": 20, "Ag p": 27, "Ag d": 7, "Zn s": 9, "Zn p": 17}, "notes_on_the_results": {"doubts": ["In HSE06 the program warned of a possible lower state, with a gap or unpaired spins, though true metals can get that warning too. A search of the primitive cell found none."]}, "run_times": ["r²SCAN relaxation of the crystal, with a search for lower electronic states, in the DFT code (4 atoms): 37 s on 32 vCPUs (Intel Xeon).", "PBEsol relaxation of the crystal, with a search for lower electronic states, in the DFT code (4 atoms): 15 s on 32 vCPUs (AMD EPYC).", "RPBE relaxation of the crystal, with a search for lower electronic states, in the DFT code (4 atoms): 14 s on 32 vCPUs (AMD EPYC).", "r²SCAN Fermi surface, in the DFT code (4 atoms): 11 s on 16 vCPUs (Intel Xeon 6975P-C).", "PBEsol Fermi surface, in the DFT code (4 atoms): 11 s on 16 vCPUs (Intel Xeon Platinum 8488C).", "RPBE Fermi surface, in the DFT code (4 atoms): 6 s on 16 vCPUs (AMD EPYC 9755).", "r²SCAN with spin–orbit coupling Fermi surface, in the DFT code (4 atoms): 20 s on 16 vCPUs (AMD EPYC 9755).", "LAK Fermi surface, in the DFT code (4 atoms): 11 s on 16 vCPUs (Intel Xeon).", "TASK Fermi surface, in the DFT code (4 atoms): 9 s on 16 vCPUs (Intel Xeon 6975P-C).", "HSE06 Fermi surface, in the DFT code (4 atoms): 26 s on 16 vCPUs (AMD EPYC 9755).", "HSE06 Fermi surface after a search for lower electronic states, in the DFT code (4 atoms): 60 s on 16 vCPUs (AMD EPYC)."]}